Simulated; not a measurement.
{"formula": "La3AgN", "space_group": "Pnma", "property": "Bader charges", "method": {"name": "r²SCAN+rVV10, with Bader's analysis of the density", "program": "our DFT code", "known_error": "In our tests on over 100 crystals, our DFT code's and VASP's mean charges of an element differed by 0.01 e in the median, and by about 0.3 e at most, in perchlorates, where our DFT code's match a calculation with all the electrons."}, "notes": ["A Bader charge is not an oxidation state: in a salt it's usually smaller, and in an alloy it also counts how the atoms share the space.", "Our own script averages the atoms' charges, and gives any maximum of the density on a bond between two like atoms of a non-metal or metalloid to those atoms.", "Electrons between the atoms, as in an electride, count as an atom's unless the density has a maximum there."], "caution": "The crystal's structure or ground state is in some doubt; see the notes after the results.", "structure": {"cell": {"a": 7.242, "b": 10.09, "c": 7.047}, "sites": [["La", "4c", 0.0205, 0.25, 0.0902], ["La", "8d", 0.2203, 0.0443, 0.7123], ["Ag", "4c", 0.4596, 0.25, 0.9803], ["N", "4a", 0, 0, 0]], "relaxed_in": "r²SCAN+rVV10", "starting_structure": "a guess, made by putting other elements into another crystal's structure, and relaxing or resizing it with learned potentials"}, "values": {"mean_charges_e": {"La": 1.25, "Ag": -1.92, "N": -1.84}, "mean_basin_volumes_Å3": {"La": 25.4, "Ag": 36.9, "N": 15.7}}, "ground_state": {"method": "r²SCAN+rVV10", "program": "our DFT code", "energy_above_hull_meV_per_atom": 0, "magnetic_order": "none"}, "notes_on_the_results": {"notes": ["The remaining notes are on the crystal's structure and ground state.", "Learned potentials relaxed some other structures of this formula and put them higher, and DFT didn't calculate them, so one may still be lower."]}, "run_times": {"this_property": ["Our DFT code, r²SCAN+rVV10 single point with Bader charges (20 atoms, 200 k-points): 38 s on 16 vCPUs (AMD EPYC)."]}}